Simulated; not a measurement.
{"formula": "CaB2S4", "space_group": "Cccm", "property": "lattice thermal conductivity", "of": {"temperature_K": 600}, "method": {"name": "the phonons' Boltzmann equation with three-phonon, four-phonon and isotope scattering, and wave-like tunnelling between branches, on forces from r²SCAN", "program": "The DFT code, phono3py 4.13 and FourPhonon 1.3, with our own scripts for the force constants", "known_error": "In our test of r²SCAN near 300 K on 44 crystals that are bonded in three dimensions, it lay typically 13% above single crystals' measured values and 50% above polycrystals', and one in ten was off by a factor of 2."}, "notes": ["The crystal is taken as perfectly ordered, and any mixing of its elements on one kind of site, as in a solid solution, would usually lower the conductivity, and greatly if their masses differ widely.", "The conductivity is a mean over directions, for the perfect lattice as it is at 0 K, whether or not that survives to this temperature.", "The force constants were fitted to the forces in 100 randomly displaced supercells, with Born charges found by perturbation theory with r²SCAN.", "The strongest bonds set the cubic forces' share, which says little of a loosely held atom.", "The carriers' medians are weighted by the heat that each mode carries, and that of the free path needn't be the product of the other two. These medians follow whichever modes still carry the heat, so more scattering can raise them.", "The carriers' speed along a direction is only its part that way, and the figures that name no direction are of the mean.", "Branches are counted from the lowest at each wavevector.", "The phonons' mesh has 550 wavevectors, and a listed mode's share of the heat is that of all its equivalent wavevectors together. The modes nearest Γ also stand for the longer waves that the mesh misses, so their shares, and those of the lowest frequencies, depend on the mesh.", "Tunnelling between branches is in the conductivity, and is left out of the shares of the heat and of the medians.", "An element's sites are numbered in the order in which the structure lists them.", "Wavevectors q are in the reciprocal axes of the conventional cell.", "The remaining notes are on the crystal's structure and ground state.", "The gap in r²SCAN is typically 20 to 30% too narrow, by our tests."], "values": {"conductivity_W_per_m_K": 4.5, "conductivity_by_axis_W_per_m_K": {"a": 9.1, "b": 2.2, "c": 2.0}, "isotopically_pure_conductivity_W_per_m_K": 4.6, "conductivity_in_100_nm_grains_W_per_m_K": 3.7, "conductivity_by_axis_within_one_100_nm_grain_W_per_m_K": {"a": 7.7, "b": 1.9, "c": 1.6}, "frequency_below_which_heat_is_carried_in_100_nm_grains_cm-1": {"50%": 140, "90%": 297}, "percent_of_heat_by_the_lowest_three_branches_in_100_nm_grains": 36, "lattice_thermal_diffusivity_mm2_per_s": 2.1, "isochoric_heat_capacity_MJ_per_m3_K": 2.13, "heat_carriers": {"median_free_path_nm": 8.2, "median_speed_km_per_s": 3.5, "median_lifetime_ps": 2.2, "percent_of_heat_capacity_that_carries_half_the_heat": 3.3}, "heat_carriers_along_the_best_direction": {"median_speed_km_per_s": 3.4, "median_lifetime_ps": 1.8, "percent_of_heat_capacity_that_carries_half_the_heat": 3.1}, "heat_carriers_along_the_worst_direction": {"median_speed_km_per_s": 2.4, "median_lifetime_ps": 3.9, "percent_of_heat_capacity_that_carries_half_the_heat": 0.41}, "frequency_below_which_heat_is_carried_cm-1": {"50%": 110, "90%": 288}, "percent_of_heat_by_frequency_cm-1": {"0 to 50": 15, "50 to 100": 32, "100 to 150": 16, "150 to 200": 8, "200 to 250": 10, "250 to 300": 11, "300 to 350": 3, "350 to 400": 1, "over 400": 4}, "percent_of_heat_by_branch": {"1": 11, "2": 16, "3": 18, "4": 4, "5": 5, "6": 2, "7 to 42": 45}, "modes_that_carry_the_most_heat": [{"branch": 3, "at": "q = (1/11, 0, 0)", "equivalent_wavevectors": 2, "frequency_cm-1": 50, "speed_km_per_s": 8.3, "lifetime_ps": 38, "percent_of_heat": 6.1}, {"branch": 3, "at": "q = (1/11, 0, 1/5)", "equivalent_wavevectors": 4, "frequency_cm-1": 58, "speed_km_per_s": 7.0, "lifetime_ps": 9.4, "percent_of_heat": 2.1}, {"branch": 2, "at": "q = (1/11, 0, 1/5)", "equivalent_wavevectors": 4, "frequency_cm-1": 40, "speed_km_per_s": 4.4, "lifetime_ps": 16, "percent_of_heat": 1.4}, {"branch": 3, "at": "q = (1/11, 1/5, 0)", "equivalent_wavevectors": 4, "frequency_cm-1": 60, "speed_km_per_s": 7.2, "lifetime_ps": 5.8, "percent_of_heat": 1.4}, {"branch": 3, "at": "q = (0, 1/5, 0)", "equivalent_wavevectors": 2, "frequency_cm-1": 40, "speed_km_per_s": 5.8, "lifetime_ps": 14, "percent_of_heat": 1.4}, {"branch": 2, "at": "q = (1/11, 1/5, 0)", "equivalent_wavevectors": 4, "frequency_cm-1": 40, "speed_km_per_s": 4.3, "lifetime_ps": 16, "percent_of_heat": 1.4}, {"branch": 3, "at": "q = (0, 0, 1/5)", "equivalent_wavevectors": 2, "frequency_cm-1": 41, "speed_km_per_s": 5.9, "lifetime_ps": 13, "percent_of_heat": 1.3}, {"branch": 3, "at": "q = (1/11, 1/5, 1/5)", "equivalent_wavevectors": 8, "frequency_cm-1": 67, "speed_km_per_s": 6.3, "lifetime_ps": 3.6, "percent_of_heat": 1.2}], "heat_capacity_weighted_anharmonic_linewidth_percent_of_frequency": 2.5, "cubic_forces_at_classical_thermal_displacements_percent_of_harmonic": 21, "four_phonon_percent_of_heat_carrying_phonons_scattering": 14, "tunnelling_percent_of_conductivity": 8}, "structure": {"cell": {"a": 5.179, "b": 9.852, "c": 9.879}, "sites": [["Ca", "4a", 0, 0, 0.25], ["B", "8l", 0.0004, 0.2549, 0], ["S", "8k", 0.25, 0.25, 0.1454], ["S", "8l", 0.2427, 0.8955, 0]], "relaxed_in": "r²SCAN", "starting_structure": "a guess, made by putting other elements into another crystal's structure, and relaxing or resizing it with learned potentials"}, "ground_state": {"method": "r²SCAN", "program": "dft", "energy_above_hull_meV_per_atom": 0, "magnetic_order": "none"}, "notes_on_the_results": {"notes": ["The conductivity would be 18% higher without four-phonon scattering, and 1% lower in the relaxation-time approximation.", "Our own correction for the longest sound waves, which phono3py's mesh samples poorly, gives 8% of the conductivity.", "The grains' walls are taken to scatter every phonon. The conductivity in grains includes 0.34 W/(m K) of tunnelling, which was calculated again with the walls' scattering added to the modes' widths. The values by axis within one grain include tunnelling.", "Tunnelling isn't calculated again for the mean values without four-phonon scattering and with one isotope of each element, but is held at 0.34 W/(m K).", "By the fitted force constants, the lowest optical mode at Γ is 88 cm⁻¹, moving the atoms mostly along b, with 85% of its kinetic energy on S (51% on S2 and 35% on S1) and 14% on B; and the lowest mode of the waves that double the cell, at q = (0, 0, 1/2), is 49 cm⁻¹, moving the atoms mostly along b, with 69% of its kinetic energy on S (35% on S2 and 34% on S1), 20% on Ca and 11% on B. A mode can be low because its atoms are heavy, so these shares needn't show which atom is held most loosely.", "A separate calculation of its harmonic spectrum, by frozen waves, found no imaginary mode at its own wavevectors."]}, "run_times": {"this_property": ["Drawing of randomly displaced supercells: 1 s on 4 vCPUs (AMD EPYC).", "r²SCAN single point, 92 runs: from 5 s (56 atoms, 2×2×2 k-mesh) to 21 s (70 atoms, 2×2×2 k-mesh) on 16 vCPUs, summing to 15 min.", "r²SCAN single point, 12 runs (42 atoms, 2×2×2 k-mesh): 16 to 18 s each on 4 vCPUs (AMD EPYC), summing to 3.5 min.", "r²SCAN DFPT permittivity and Born charges with their ground state (14 atoms, 81 k-points, further k-points of its own for the field's response): 16 s on 16 vCPUs (AMD EPYC).", "phono3py and FourPhonon, phonon Boltzmann transport with three-phonon scattering and randomly sampled four-phonon processes, after a fit of force constants to given forces (14 atoms, 550 three-phonon q-points): 4.7 min on 16 vCPUs (Intel Xeon).", "Together these used 5.6 vCPU-hours."]}}